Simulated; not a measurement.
{"series": "Single impacts of Ar on β-Si₃N₄(0001) with 6.0 Si–H and 6.0 NH per nm², along the normal, aimed at point 1 of an evenly scattered sequence", "what_changes": "the impact's energy", "about": "These values are gathered from the members' own records, and the series may have further members that aren't given here. A pair of members is compared in the methods that have both. The methods disagree on it if two put it in opposite orders, each by more than any stated margin, and it's otherwise too close to tell if one is within that margin. Signs are counted likewise. A percentage is null where the mean size is within the margin. Agreement between methods doesn't show that they're right.", "quantities": [{"quantity": "the share of its energy that the projectile takes away, in %", "methods_and_checks": ["Each value is from one trajectory of a neutral atom into a slab at rest, by Born–Oppenheimer dynamics in VASP in the functional that is named. It hasn't been checked against measurements. The periodic cells are small, which can change what leaves and the damage. Such cells were tested against much larger ones with Ar, on a learned potential. Where either cell lost an atom off its top, both lost as many in about 70%. The counts of broken bonds differed by 28% of their mean. Bonds are judged by distance."], "members": [{"member": "25 eV", "note": "In r²SCAN: The Ar is reflected, and keeps 4.36 eV (17.5% of its energy). Nothing else leaves within 290 fs. No bond is left broken or new. Its own record lists a doubt.", "r²SCAN": 17.5, "PBEsol": 19.5, "RPBE": 18.2}, {"member": "50 eV", "note": "In r²SCAN: The Ar is reflected, and keeps 3.29 eV (6.6% of its energy). Knocked off the top: H. Once relaxed, atoms of the slab that have moved by over 1 Å: 3 N and 1 H (the deepest began 1.6 Å beneath the host's top), of which 2 took a like atom's place. The furthest move is 2.86 Å. Bonds between its remaining atoms that are broken: 4 Si–N. New ones: 3 Si–N and 1 N–N (1.46 to 1.74 Å). Its own record lists a doubt.", "r²SCAN": 6.6}]}, {"quantity": "the projectile's greatest depth beneath the host's highest atom, in Å", "methods_and_checks": ["Each value is from one trajectory of a neutral atom into a slab at rest, by Born–Oppenheimer dynamics in VASP in the functional that is named. It hasn't been checked against measurements."], "members": [{"member": "25 eV", "note": "Its own record lists a doubt.", "r²SCAN": -0.02, "PBEsol": 0.12, "RPBE": 0.07}, {"member": "50 eV", "note": "Its own record lists a doubt.", "r²SCAN": 1.21}]}, {"quantity": "the greatest kinetic energy of any of the slab's atoms, in eV", "methods_and_checks": ["Each value is from one trajectory of a neutral atom into a slab at rest, by Born–Oppenheimer dynamics in VASP in the functional that is named. It hasn't been checked against measurements."], "members": [{"member": "25 eV", "note": "Its own record lists a doubt.", "r²SCAN": 5.08, "PBEsol": 5.5, "RPBE": 5.34}, {"member": "50 eV", "note": "Its own record lists a doubt.", "r²SCAN": 11.69}]}, {"quantity": "the potential energy at the step with the greatest force on the projectile, in eV", "methods_and_checks": ["Single points in VASP on structures from one r²SCAN trajectory for each member, counted from the slab at rest and the projectile far away. All the methods share those structures, and what an impact leaves is partly chance, so their agreement doesn't make a jump between members a trend. No such energy has been checked against a measurement."], "members": [{"member": "25 eV", "note": "Its own record lists a doubt.", "r²SCAN": 10.5, "r²SCAN+rVV10": 10.33, "PBEsol": 9.8, "RPBE": 10.87}, {"member": "50 eV", "note": "Its own record lists a doubt.", "r²SCAN": 11.4, "r²SCAN+rVV10": 11.24, "PBEsol": 10.62, "RPBE": 11.64}], "agreement": {"margin": 0.2, "all methods": {"on_each_member's_sign": {"agree": 2, "disagree": 0}, "on_each_pair's_order": {"agree": 1, "disagree": 0}}, "r²SCAN+rVV10 against r²SCAN": {"on_each_member's_sign": {"agree": 2, "disagree": 0}, "on_each_pair's_order": {"agree": 1, "disagree": 0}, "mean_difference": -0.165, "mean_absolute_difference_as_percent_of_the_mean_size": 1.5, "mean_absolute_difference_in_changes_between_members_as_percent_of_their_mean_size": 1.1}, "PBEsol against r²SCAN": {"on_each_member's_sign": {"agree": 2, "disagree": 0}, "on_each_pair's_order": {"agree": 1, "disagree": 0}, "mean_difference": -0.74, "mean_absolute_difference_as_percent_of_the_mean_size": 6.8, "mean_absolute_difference_in_changes_between_members_as_percent_of_their_mean_size": 8.9}, "RPBE against r²SCAN": {"on_each_member's_sign": {"agree": 2, "disagree": 0}, "on_each_pair's_order": {"agree": 1, "disagree": 0}, "mean_difference": 0.305, "mean_absolute_difference_as_percent_of_the_mean_size": 2.8, "mean_absolute_difference_in_changes_between_members_as_percent_of_their_mean_size": 14.4}}}]}